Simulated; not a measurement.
{"formula": "Y3(SeO3)4F", "space_group": "P6_3", "property": "lattice thermal conductivity", "of": {"temperature_K": 300}, "method": {"name": "the phonons' Boltzmann equation with three-phonon, four-phonon and isotope scattering, and wave-like tunnelling between branches, on forces from r²SCAN", "program": "The DFT code, phono3py 4.13 and FourPhonon 1.3, with our own scripts for the force constants", "known_error": "In our test of r²SCAN near 300 K on 44 crystals that are bonded in three dimensions, it lay typically 13% above single crystals' measured values and 50% above polycrystals', and one in ten was off by a factor of 2."}, "notes": ["The crystal is taken as perfectly ordered, and any mixing of its elements on one kind of site, as in a solid solution, would usually lower the conductivity, and greatly if their masses differ widely.", "The conductivity is a mean over directions, for the perfect lattice as it is at 0 K, whether or not that survives to this temperature.", "The force constants were fitted to the forces in 48 randomly displaced supercells, with Born charges found by perturbation theory with r²SCAN.", "The strongest bonds set the cubic forces' share, which says little of a loosely held atom.", "The carriers' medians are weighted by the heat that each mode carries, and that of the free path needn't be the product of the other two. These medians follow whichever modes still carry the heat, so more scattering can raise them.", "Branches are counted from the lowest at each wavevector.", "The phonons' mesh has 125 wavevectors, and a listed mode's share of the heat is that of all its equivalent wavevectors together. The modes nearest Γ also stand for the longer waves that the mesh misses, so their shares, and those of the lowest frequencies, depend on the mesh. The four-phonon rates are sampled at random, so the lifetime and share of a mode that is scattered mostly that way can be far off.", "Tunnelling between branches is in the conductivity, and is left out of the shares of the heat and of the medians.", "An element's sites are numbered in the order in which the structure lists them.", "Wavevectors q are in the reciprocal axes of the conventional cell.", "The remaining notes are on the crystal's structure and ground state.", "The gap in r²SCAN is typically 20 to 30% too narrow, by our tests."], "values": {"conductivity_W_per_m_K": 1.1, "conductivity_by_axis_W_per_m_K": {"a": 0.94, "b": 0.94, "c": 1.4}, "isotopically_pure_conductivity_W_per_m_K": 1.1, "conductivity_in_100_nm_grains_W_per_m_K": 0.97, "conductivity_by_axis_within_one_100_nm_grain_W_per_m_K": {"a": 0.83, "b": 0.83, "c": 1.2}, "frequency_below_which_heat_is_carried_in_100_nm_grains_cm-1": {"50%": 41, "90%": 178}, "percent_of_heat_by_the_lowest_three_branches_in_100_nm_grains": 64, "lattice_thermal_diffusivity_mm2_per_s": 0.54, "isochoric_heat_capacity_MJ_per_m3_K": 2.03, "heat_carriers": {"median_free_path_nm": 16, "median_speed_km_per_s": 2.1, "median_lifetime_ps": 5.5, "percent_of_heat_capacity_that_carries_half_the_heat": 0.57}, "frequency_below_which_heat_is_carried_cm-1": {"50%": 32, "90%": 144}, "percent_of_heat_by_frequency_cm-1": {"0 to 25": 22, "25 to 50": 55, "50 to 75": 6, "75 to 100": 2, "100 to 125": 3, "125 to 150": 2, "150 to 175": 1, "175 to 200": 2, "200 to 225": 1, "225 to 250": 1, "over 250": 5}, "percent_of_heat_by_branch": {"1": 23, "2": 30, "3": 16, "4": 11, "5": 1, "6": 1, "7 to 120": 18}, "modes_that_carry_the_most_heat": [{"branch": 2, "at": "q = (1/5, 0, 0)", "equivalent_wavevectors": 6, "frequency_cm-1": 19, "speed_km_per_s": 2.4, "lifetime_ps": 28, "percent_of_heat": 12.0}, {"branch": 4, "at": "q = (1/5, 0, 1/5)", "equivalent_wavevectors": 12, "frequency_cm-1": 50, "speed_km_per_s": 3.4, "lifetime_ps": 4.7, "percent_of_heat": 8.7}, {"branch": 3, "at": "q = (1/5, 0, 0)", "equivalent_wavevectors": 6, "frequency_cm-1": 31, "speed_km_per_s": 3.7, "lifetime_ps": 8.3, "percent_of_heat": 8.6}, {"branch": 2, "at": "q = (1/5, 0, 1/5)", "equivalent_wavevectors": 12, "frequency_cm-1": 32, "speed_km_per_s": 2.5, "lifetime_ps": 8.0, "percent_of_heat": 7.6}, {"branch": 1, "at": "q = (1/5, 0, 1/5)", "equivalent_wavevectors": 12, "frequency_cm-1": 27, "speed_km_per_s": 2.1, "lifetime_ps": 7.8, "percent_of_heat": 5.3}, {"branch": 1, "at": "q = (0, 0, 1/5)", "equivalent_wavevectors": 2, "frequency_cm-1": 21, "speed_km_per_s": 2.4, "lifetime_ps": 18, "percent_of_heat": 3.6}, {"branch": 3, "at": "q = (0, 0, 1/5)", "equivalent_wavevectors": 2, "frequency_cm-1": 44, "speed_km_per_s": 4.3, "lifetime_ps": 5.5, "percent_of_heat": 3.6}, {"branch": 2, "at": "q = (0, 0, 1/5)", "equivalent_wavevectors": 2, "frequency_cm-1": 24, "speed_km_per_s": 2.4, "lifetime_ps": 16, "percent_of_heat": 3.2}], "heat_capacity_weighted_anharmonic_linewidth_percent_of_frequency": 3.6, "cubic_forces_at_classical_thermal_displacements_percent_of_harmonic": 15, "four_phonon_percent_of_heat_carrying_phonons_scattering": 25, "tunnelling_percent_of_conductivity": 39}, "structure": {"cell": {"a": 10.061, "c": 7.198}, "sites": [["Y", "6c", 0.0704, 0.5249, 0], ["Se", "2b", "1/3", "2/3", 0.594], ["Se", "6c", 0.1371, 0.3013, 0.277], ["O", "6c", 0.0879, 0.4423, 0.2959], ["O", "6c", 0.0834, 0.7229, 0.435], ["O", "6c", 0.1315, 0.769, 0.071], ["O", "6c", 0.1607, 0.5454, 0.6988], ["F", "2b", "1/3", "2/3", 0.0298]], "relaxed_in": "r²SCAN", "starting_structure": "a guess, made by putting other elements into another crystal's structure, and relaxing or resizing it with learned potentials"}, "ground_state": {"method": "r²SCAN", "program": "dft", "energy_above_hull_meV_per_atom": 0, "magnetic_order": "none"}, "notes_on_the_results": {"notes": ["The conductivity would be 24% higher without four-phonon scattering, and unchanged in the relaxation-time approximation.", "Our own correction for the longest sound waves, which phono3py's mesh samples poorly, gives 13% of the conductivity.", "The grains' walls are taken to scatter every phonon. The conductivity in grains includes 0.42 W/(m K) of tunnelling, which was calculated again with the walls' scattering added to the modes' widths. The values by axis within one grain include tunnelling.", "Tunnelling isn't calculated again for the mean values without four-phonon scattering and with one isotope of each element, but is held at 0.42 W/(m K).", "By the fitted force constants, the lowest optical mode at Γ is 36 cm⁻¹, moving the atoms mostly perpendicular to c, with 42% of its kinetic energy on Se (42% on Se2), 37% on Y and 21% on O; and the lowest mode of the waves that double the cell, at M, is 20 cm⁻¹, moving the atoms mostly perpendicular to c, with 41% of its kinetic energy on Se (35% on Se2), 36% on Y and 22% on O. Under 40 cm⁻¹ the fit can be off by tens of cm⁻¹, and can hide a weak instability. A mode can be low because its atoms are heavy, so these shares needn't show which atom is held most loosely.", "A separate calculation of its harmonic spectrum, by frozen waves, found no imaginary mode at its own wavevectors."]}, "run_times": {"this_property": ["Drawing of randomly displaced supercells: 3 s on 4 vCPUs (Intel Xeon).", "r²SCAN single point, 52 runs: from 10 s (120 atoms, 2 k-points) to 83 s (200 atoms, 2 k-points) on 16 vCPUs, summing to 28 min.", "r²SCAN DFPT permittivity and Born charges with their ground state (40 atoms, 36 k-points, further k-points of its own for the field's response): 44 s on 16 vCPUs (Intel Xeon).", "phono3py and FourPhonon, phonon Boltzmann transport with three-phonon scattering and randomly sampled four-phonon processes, after a fit of force constants to given forces (40 atoms, 125 three-phonon q-points): 7.3 min on 16 vCPUs (AMD EPYC).", "Together these used 9.5 vCPU-hours."]}}